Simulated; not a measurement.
{"material": "P6₃mc ZnS(10-10) [4H polytype] on I-42m Ag₂ZnSnS₄(110)", "family": "junctions of semiconductors and insulators", "design": {"substrate": "Ag2ZnSnS4", "film": "ZnS P6_3mc", "fit": 1}, "method": "One abrupt interface between two stoichiometric slabs in vacuum, at 0 K, with the film strained to the substrate. Indices are on the axes of each space group's standard setting. Each crystal was relaxed beforehand in r²SCAN+rVV10 in VASP. The learned potential PET-MAD ranked its faces and endings, and with D3 chose the arrangement, and but for magnetic metals and some other magnets set the film's thinning and inner displacements and each slab's far face, which DFT holds as they are. r²SCAN+rVV10 in our DFT code (PAW, 480 eV, dipole correction) relaxed up to 6 Å on each side of the interface, and the same atoms of each slab alone, for up to three pairs of endings. The values are those of the pair with the highest work of separation less the cost of its two cuts, which is the potential's less what the bare slabs gain in DFT. Band edges are those of the unstrained bulk crystals in HSE06, plus any spin–orbit shift from r²SCAN in VASP, lined up by the atoms' potentials in each slab's middle, and followed to the interface along any field there.", "check_against_measurements": {"summary": "The valence offsets were compared with published measurements on 103 pairs, whatever face was measured, and the conduction offsets on 40, many of them derived from measured gaps. They were 0.91 and 0.93 eV off (root mean square). Half of the valence offsets were within 0.38 eV, but 19 missed by over 1 eV, and the worst by 3.9 eV. Sorted afterwards, those with a face that is said to be made neutral by a partly filled plane, or with a warning of a field, did no better than predicting no change, and those with a gap of over 6 eV were about 1.2 eV off. The work and the dipole are unchecked. About a fifth of the library was added after this comparison: most of its magnets, ordered alloys and semimetals, every crystal of over 24 atoms, and those with Pr, Nd or a noble gas.", "properties": {"valence offset": {"bar": "missed, with a mean error in a change of 0.92 eV, against a bar of 0.35 and 1.76 for predicting no change", "least_change_taken_as_resolved": "0.95 eV"}, "conduction offset": {"bar": "missed, with a mean error in a change of 0.70 eV, against a bar of 0.35 and 1.42 for predicting no change", "least_change_taken_as_resolved": "0.95 eV"}}}, "known_limit": "Our DFT code often warns that a k-mesh, which is shifted off Γ, lacks the crystal's symmetry. For 107 bulk crystals with that warning, the HSE06 gaps were within 0.1 eV of VASP's. Its effect on the slabs is untested.", "warnings": ["Nothing tests how far the two crystals would react in time, or whether this interface could be grown. Other faces, endings or oxygen contents can give very different values."], "caution": "Some of these results are doubtful; see the notes after them.", "substrate": {"formula": "Ag2ZnSnS4", "space_group": "I-42m", "lattice_lengths_A": [5.451, 5.451, 12.152], "face": "(110)", "cells_in_the_ending": 1, "outer_planes_before_relaxing": "AgS, ZnSnS₂ at 2.0 Å (the cut goes through a plane of Ag₂S₂, and leaves it partly filled, with AgS)", "on_the_relaxed_bare_face": "each element's outermost atom lies at a depth of 0.0 Å for S, 0.9 Å for Ag, 2.0 Å for Sn and 2.6 Å for Zn", "hse06_gap_eV": 1.32, "r2scan_rvv10_gap_without_spin_orbit_coupling_eV": 0.64, "spin_orbit_coupling_included": true, "bare_ionisation_energy_eV": 6.53, "bare_electron_affinity_eV": 5.2}, "film": {"formula": "ZnS", "space_group": "P6_3mc", "lattice_lengths_A": [3.796, 3.796, 12.425], "face": "(10-10)", "cells_in_the_ending": 1, "outer_planes_before_relaxing": "ZnS, Zn₂S₂ at 1.1 Å, ZnS at 2.2 Å", "on_the_relaxed_bare_face": "each element's outermost atom lies at a depth of 0.0 Å for S and 0.7 Å for Zn", "note": "The lattice lengths are the unstrained crystal's, and the bare levels the strained film's.", "hse06_gap_eV": 3.44, "r2scan_rvv10_gap_without_spin_orbit_coupling_eV": 2.73, "spin_orbit_coupling_included": true, "bare_ionisation_energy_eV": 6.81, "bare_electron_affinity_eV": 3.37}, "fit": "2 cells of ZnS(10-10) on 2 of Ag₂ZnSnS₄(110), with [1-210] along [1-10], in 93.7 Å² and 192 atoms; the film is strained by +1.5% and −2.2% in the plane and +0.2% along its normal", "values": {"valence_offset_eV": -0.5, "conduction_offset_eV": 1.61, "work_of_separation_J_per_m2": 0.48, "shortest_distance_across_A": 2.28, "interface_dipole_eV": -0.22, "alignment": "straddling (type I), with the lower conduction edge in Ag₂ZnSnS₄ and the higher valence edge in Ag₂ZnSnS₄"}, "standard_errors": {}, "definitions": {"valence_offset_eV": "The film's valence edge less the substrate's.", "conduction_offset_eV": "The film's conduction edge less the substrate's.", "work_of_separation_J_per_m2": "The energy to part the interface into two relaxed slabs, with the film still strained.", "shortest_distance_across_A": "The shortest distance between an atom of the substrate and one of the film.", "interface_dipole_eV": "How far joining raises the film's levels against the substrate's, from where a common vacuum level puts them."}, "search": ["the learned potential PET-MAD, with D3's dispersion, relaxed 32 placings, and has a work of separation of 0.49 J/m² for this one", "Ag₂ZnSnS₄ ends, before relaxing and in one cell of its face, in AgS, ZnSnS₂ at 2.0 Å (the cut goes through a plane of Ag₂S₂, and leaves it partly filled, with AgS)", "ZnS ends, before relaxing and in one cell of its face, in ZnS, Zn₂S₂ at 1.1 Å, ZnS at 2.2 Å", "this ZnS is the 4H polytype, with four planes of anions to a repeat"], "other_endings": [], "bonding": "shortest distance across 2.28 Å (Zn–S, the film's atom first); contacts within 1.17 times their covalent radii and 0.7 Å of both atoms' shortest: Zn–S 2.1 per nm² at 2.28–2.35 Å, S–Ag 2.1 per nm² at 2.47–2.56 Å, Zn–Ag 1.1 per nm² at 2.76 Å, S–Sn 1.1 per nm² at 2.83 Å", "structure": {"cell_A": [[4.129, 6.509, 0.0], [-10.261, 6.509, 0.0], [0.0, 0.0, 57.6]], "symbols": "S Ag Zn Sn S S S Ag Ag S Zn Sn S S S Ag Ag S Zn Sn S S S Ag Ag S Zn Sn S S S Ag Ag S Zn Sn S S S Ag Ag S Zn Sn S S Ag S S Ag Zn Sn S S S Ag Ag S Zn Sn S S S Ag Ag S Zn Sn S S S Ag Ag S Zn Sn S S S Ag Ag S Zn Sn S S S Ag Ag S Zn Sn S S Ag S Zn S Zn Zn S S Zn S Zn S Zn Zn S S Zn S Zn S Zn Zn S S Zn S Zn S Zn Zn S S Zn S Zn S Zn Zn S S Zn S Zn S Zn Zn S S Zn S Zn S Zn Zn S S Zn S Zn S Zn Zn S S Zn S Zn S Zn Zn S S Zn S Zn S Zn Zn S S Zn S Zn S Zn Zn S S Zn S Zn S Zn Zn S S Zn S", "substrate_atoms": 96, "positions_from_the_learned_potential_A": [[-2.11, 5.61, 7.18], [0.05, 5.73, 8.04], [1.78, 3.29, 9.8], [-2.94, 6.49, 9.17], [1.97, 5.53, 9.37], [-0.13, 2.4, 9.03], [-6.94, 8.99, 11.25], [-1.34, 3.27, 11.06], [0.46, 6.43, 11.23], [-1.95, 5.74, 11.29], [-3.07, 6.51, 13.18], [-8.2, 9.76, 13.18], [-0.17, 2.34, 13.18], [1.94, 5.67, 13.18], [-1.88, 5.76, 15.06], [0.53, 6.51, 15.11], [-1.53, 3.25, 15.11], [-7.02, 9.01, 15.16], [-8.2, 9.76, 17.03], [-3.07, 6.51, 17.03], [1.89, 5.59, 17.03], [-0.12, 2.42, 17.03], [-7.02, 9.01, 18.91], [-1.53, 3.25, 18.96], [0.53, 6.51, 18.96], [-1.88, 5.76, 19.01], [-3.07, 6.51, 20.89], [-8.2, 9.76, 20.89], [-0.17, 2.34, 20.89], [1.94, 5.67, 20.89], [-1.88, 5.76, 22.77], [0.53, 6.51, 22.82], [-1.53, 3.25, 22.82], [-7.02, 9.01, 22.86], [-8.2, 9.76, 24.74], [-3.07, 6.51, 24.74], [1.89, 5.59, 24.74], [-0.12, 2.42, 24.74], [-6.87, 8.98, 26.56], [-1.59, 3.08, 26.71], [0.57, 6.55, 26.71], [-1.88, 5.69, 26.74], [-0.25, 0.48, 28.13], [-7.88, 9.98, 28.52], [0.1, 2.66, 28.72], [2.03, 5.83, 28.68], [-4.54, 9.13, 30.49], [-7.01, 9.39, 30.66], [-5.17, 12.12, 7.18], [-7.15, 5.73, 8.04], [-1.28, 9.8, 9.8], [-10.14, 6.49, 9.17], [-5.22, 5.53, 9.37], [-3.19, 8.91, 9.03], [-3.87, 2.48, 11.25], [-4.4, 9.78, 11.06], [-6.73, 6.43, 11.23], [-5.01, 12.24, 11.29], [-10.26, 6.51, 13.18], [-1.0, 9.76, 13.18], [-3.24, 8.84, 13.18], [-5.25, 5.67, 13.18], [-9.08, 5.76, 15.06], [-6.66, 6.51, 15.11], [-4.6, 9.76, 15.11], [-3.95, 2.51, 15.16], [-5.13, 3.25, 17.03], [-10.26, 6.51, 17.03], [-5.31, 5.59, 17.03], [-3.19, 8.93, 17.03], [-3.95, 2.51, 18.91], [-4.6, 9.76, 18.96], [-6.66, 6.51, 18.96], [-9.08, 5.76, 19.01], [-10.26, 6.51, 20.89], [-1.0, 9.76, 20.89], [-3.24, 8.84, 20.89], [-5.25, 5.67, 20.89], [-9.08, 5.76, 22.77], [-6.66, 6.51, 22.82], [-4.6, 9.76, 22.82], [-3.95, 2.51, 22.86], [-5.13, 3.25, 24.74], [-10.26, 6.51, 24.74], [-5.31, 5.59, 24.74], [-3.19, 8.93, 24.74], [0.08, 9.03, 26.55], [-4.47, 9.9, 26.74], [-6.41, 6.43, 26.92], [-9.01, 5.91, 26.75], [-3.41, 6.41, 28.3], [-0.86, 9.52, 28.84], [-3.17, 8.68, 28.59], [-5.33, 5.44, 28.97], [-1.79, 4.33, 29.61], [-2.87, 2.03, 29.45], [-7.33, 6.33, 49.74], [-9.05, 7.43, 50.42], [1.59, 2.96, 49.36], [-3.51, 6.2, 48.61], [-0.33, 4.18, 49.27], [-5.34, 7.35, 49.2], [0.4, 6.0, 48.14], [-1.68, 7.32, 48.02], [-6.04, 7.8, 46.9], [-7.96, 9.02, 47.03], [0.72, 1.23, 45.88], [-4.42, 4.49, 45.81], [-1.23, 2.47, 45.85], [-6.36, 5.72, 45.9], [-0.8, 4.48, 44.78], [-2.75, 5.71, 44.79], [-6.96, 6.11, 43.67], [-8.92, 7.34, 43.66], [1.76, 2.84, 42.57], [-3.37, 6.1, 42.58], [-0.18, 4.09, 42.58], [-5.31, 7.35, 42.58], [0.24, 6.11, 41.49], [-1.72, 7.34, 41.5], [-5.93, 7.74, 40.38], [-7.89, 8.96, 40.37], [0.73, 1.21, 39.28], [-4.4, 4.47, 39.29], [-1.21, 2.46, 39.28], [-6.34, 5.72, 39.29], [-0.8, 4.48, 38.2], [-2.75, 5.71, 38.2], [-6.96, 6.11, 37.08], [-8.92, 7.34, 37.08], [1.73, 2.87, 36.06], [-3.36, 6.11, 35.99], [-0.2, 4.12, 35.98], [-5.32, 7.34, 36.05], [0.29, 6.14, 34.88], [-1.68, 7.32, 34.91], [-6.0, 7.66, 33.83], [-7.93, 9.01, 33.88], [0.61, 1.26, 33.2], [-4.56, 4.66, 32.64], [-1.26, 2.46, 32.72], [-6.48, 5.85, 32.57], [-0.94, 4.66, 32.24], [-2.75, 5.76, 31.49], [-5.26, 9.59, 49.74], [-6.99, 10.68, 50.42], [3.65, 6.21, 49.36], [-1.45, 9.45, 48.61], [1.74, 7.43, 49.27], [-3.27, 10.61, 49.2], [-1.66, 2.74, 48.14], [-3.74, 4.06, 48.02], [-3.97, 11.05, 46.9], [-5.89, 12.27, 47.03], [2.79, 4.48, 45.88], [-2.35, 7.74, 45.81], [0.84, 5.73, 45.85], [-4.3, 8.98, 45.9], [1.27, 7.74, 44.78], [-0.69, 8.97, 44.79], [-4.89, 9.36, 43.67], [-6.85, 10.59, 43.66], [3.83, 6.09, 42.57], [-1.3, 9.35, 42.58], [1.89, 7.35, 42.58], [-3.25, 10.6, 42.58], [-1.83, 2.85, 41.49], [-3.79, 4.08, 41.5], [-3.86, 10.99, 40.38], [-5.82, 12.22, 40.37], [2.8, 4.47, 39.28], [-2.33, 7.72, 39.29], [0.85, 5.72, 39.28], [-4.28, 8.97, 39.29], [1.27, 7.74, 38.2], [-0.69, 8.97, 38.2], [-4.89, 9.36, 37.08], [-6.85, 10.59, 37.08], [3.84, 6.06, 35.95], [-1.3, 9.38, 35.98], [1.92, 7.35, 36.0], [-3.25, 10.62, 36.02], [-1.9, 2.89, 34.95], [-3.82, 4.14, 34.85], [-3.75, 11.04, 33.77], [-5.88, 12.12, 33.69], [-7.47, 10.84, 32.43], [-2.44, 7.77, 32.74], [0.96, 5.81, 32.6], [-4.34, 8.98, 32.94], [0.98, 7.98, 31.65], [-0.98, 9.15, 31.66]], "relaxed_positions_A": [[-2.11, 5.61, 7.18], [0.05, 5.73, 8.04], [1.78, 3.29, 9.8], [-2.94, 6.49, 9.17], [1.97, 5.53, 9.37], [-0.13, 2.4, 9.03], [-6.94, 8.99, 11.25], [-1.34, 3.27, 11.06], [0.46, 6.43, 11.23], [-1.95, 5.74, 11.29], [-3.07, 6.51, 13.18], [-8.2, 9.76, 13.18], [-0.17, 2.34, 13.18], [1.94, 5.67, 13.18], [-1.88, 5.76, 15.06], [0.53, 6.51, 15.11], [-1.53, 3.25, 15.11], [-7.02, 9.01, 15.16], [-8.2, 9.76, 17.03], [-3.07, 6.51, 17.03], [1.89, 5.59, 17.03], [-0.12, 2.42, 17.03], [-7.02, 9.01, 18.91], [-1.53, 3.25, 18.96], [0.53, 6.51, 18.96], [-1.88, 5.76, 19.01], [-3.07, 6.51, 20.89], [-8.2, 9.76, 20.89], [-0.17, 2.34, 20.89], [1.94, 5.67, 20.89], [-1.88, 5.76, 22.77], [0.53, 6.51, 22.82], [-1.53, 3.25, 22.82], [-7.02, 9.01, 22.86], [-8.2, 9.76, 24.74], [-3.07, 6.51, 24.74], [1.89, 5.59, 24.74], [-0.12, 2.42, 24.74], [-6.86, 8.96, 26.56], [-1.6, 3.09, 26.7], [0.56, 6.56, 26.69], [-1.88, 5.69, 26.73], [-0.25, 0.49, 28.12], [-7.87, 9.97, 28.51], [0.09, 2.67, 28.7], [2.03, 5.82, 28.67], [-4.58, 9.09, 30.48], [-7.02, 9.39, 30.66], [-5.17, 12.12, 7.18], [-7.15, 5.73, 8.04], [-1.28, 9.8, 9.8], [-10.14, 6.49, 9.17], [-5.22, 5.53, 9.37], [-3.19, 8.91, 9.03], [-3.87, 2.48, 11.25], [-4.4, 9.78, 11.06], [-6.73, 6.43, 11.23], [-5.01, 12.24, 11.29], [-10.26, 6.51, 13.18], [-1.0, 9.76, 13.18], [-3.24, 8.84, 13.18], [-5.25, 5.67, 13.18], [-9.08, 5.76, 15.06], [-6.66, 6.51, 15.11], [-4.6, 9.76, 15.11], [-3.95, 2.51, 15.16], [-5.13, 3.25, 17.03], [-10.26, 6.51, 17.03], [-5.31, 5.59, 17.03], [-3.19, 8.93, 17.03], [-3.95, 2.51, 18.91], [-4.6, 9.76, 18.96], [-6.66, 6.51, 18.96], [-9.08, 5.76, 19.01], [-10.26, 6.51, 20.89], [-1.0, 9.76, 20.89], [-3.24, 8.84, 20.89], [-5.25, 5.67, 20.89], [-9.08, 5.76, 22.77], [-6.66, 6.51, 22.82], [-4.6, 9.76, 22.82], [-3.95, 2.51, 22.86], [-5.13, 3.25, 24.74], [-10.26, 6.51, 24.74], [-5.31, 5.59, 24.74], [-3.19, 8.93, 24.74], [0.08, 9.03, 26.56], [-4.47, 9.9, 26.74], [-6.42, 6.41, 26.91], [-9.02, 5.91, 26.74], [-3.4, 6.41, 28.32], [-0.85, 9.52, 28.86], [-3.17, 8.69, 28.6], [-5.33, 5.44, 28.96], [-1.77, 4.32, 29.6], [-2.86, 2.02, 29.48], [-7.33, 6.34, 49.75], [-9.05, 7.43, 50.43], [1.59, 2.96, 49.37], [-3.51, 6.2, 48.62], [-0.33, 4.18, 49.28], [-5.34, 7.36, 49.21], [0.4, 6.0, 48.15], [-1.68, 7.32, 48.03], [-6.04, 7.8, 46.91], [-7.96, 9.02, 47.04], [0.72, 1.23, 45.89], [-4.42, 4.49, 45.82], [-1.23, 2.48, 45.86], [-6.37, 5.73, 45.91], [-0.8, 4.49, 44.79], [-2.76, 5.72, 44.8], [-6.96, 6.11, 43.68], [-8.92, 7.34, 43.67], [1.76, 2.84, 42.58], [-3.37, 6.1, 42.59], [-0.18, 4.1, 42.59], [-5.31, 7.35, 42.59], [0.23, 6.11, 41.5], [-1.72, 7.34, 41.51], [-5.93, 7.74, 40.39], [-7.89, 8.97, 40.38], [0.73, 1.22, 39.29], [-4.4, 4.47, 39.3], [-1.21, 2.47, 39.29], [-6.34, 5.72, 39.3], [-0.8, 4.49, 38.21], [-2.76, 5.72, 38.21], [-6.96, 6.11, 37.09], [-8.92, 7.34, 37.09], [1.74, 2.87, 36.07], [-3.36, 6.12, 36.0], [-0.2, 4.12, 35.99], [-5.32, 7.34, 36.05], [0.29, 6.13, 34.9], [-1.68, 7.32, 34.92], [-5.99, 7.66, 33.84], [-7.92, 9.01, 33.88], [0.62, 1.25, 33.19], [-4.56, 4.67, 32.64], [-1.25, 2.46, 32.73], [-6.48, 5.86, 32.58], [-0.93, 4.65, 32.21], [-2.75, 5.76, 31.48], [-5.26, 9.59, 49.75], [-6.99, 10.68, 50.43], [3.65, 6.22, 49.37], [-1.45, 9.46, 48.62], [1.74, 7.44, 49.28], [-3.28, 10.61, 49.21], [-1.66, 2.75, 48.15], [-3.74, 4.07, 48.03], [-3.98, 11.06, 46.91], [-5.9, 12.27, 47.04], [2.79, 4.49, 45.89], [-2.36, 7.74, 45.82], [0.84, 5.73, 45.86], [-4.3, 8.98, 45.91], [1.27, 7.74, 44.79], [-0.69, 8.97, 44.8], [-4.9, 9.37, 43.68], [-6.86, 10.59, 43.67], [3.83, 6.1, 42.58], [-1.3, 9.36, 42.59], [1.88, 7.35, 42.59], [-3.25, 10.6, 42.59], [-1.83, 2.86, 41.5], [-3.79, 4.09, 41.51], [-3.86, 11.0, 40.39], [-5.82, 12.22, 40.38], [2.79, 4.47, 39.29], [-2.34, 7.73, 39.3], [0.85, 5.72, 39.29], [-4.28, 8.98, 39.3], [1.27, 7.74, 38.21], [-0.69, 8.97, 38.21], [-4.9, 9.37, 37.09], [-6.86, 10.59, 37.09], [3.85, 6.06, 35.96], [-1.31, 9.38, 35.99], [1.92, 7.36, 36.0], [-3.25, 10.62, 36.03], [-1.9, 2.9, 34.96], [-3.82, 4.14, 34.86], [-3.75, 11.04, 33.78], [-5.87, 12.12, 33.7], [-7.48, 10.84, 32.45], [-2.45, 7.77, 32.75], [0.95, 5.81, 32.61], [-4.34, 8.98, 32.93], [0.98, 7.98, 31.67], [-0.99, 9.15, 31.66]], "largest_force_eV_per_A": 0.017}, "notes_on_the_results": {"warnings": ["Ag₂ZnSnS₄'s bare levels, and so the dipole, are those of its partly filled plane, and may be far from a real surface's. So may the line-up, where the crystals hardly bond.", "The joined cell has rearranged, moving an atom of S in Ag₂ZnSnS₄ by 1.6 Å, and another search could end elsewhere."]}, "run_times": ["structure search with the learned potential PET-MAD and D3 (192 atoms): 396 s on 16 vCPUs (AMD EPYC).", "r²SCAN+rVV10 potentials and edges of a bulk crystal in our DFT code, 2 runs (8 atoms): 5 to 7 s each on 16 vCPUs (AMD EPYC).", "HSE06 band edges of a bulk crystal in our DFT code, 2 runs (8 atoms): 12 to 20 s each on 16 vCPUs (AMD EPYC, Intel Xeon).", "r²SCAN+rVV10 relaxation of a slab in our DFT code, 3 runs (96 to 192 atoms): 68 to 587 s each on 16 vCPUs (Intel Xeon).", "r²SCAN+rVV10 single point of a slab in our DFT code, 3 runs (96 to 192 atoms): 98 to 389 s each on 16 vCPUs (Intel Xeon)."]}